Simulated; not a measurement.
{"material": "P2₁/c Pd₇Se₂(001) on Fd-3m Ge(110)", "family": "metals on semiconductors and insulators", "design": {"substrate": "Ge", "film": "Pd7Se2", "fit": 1}, "method": "One abrupt interface between two stoichiometric slabs in vacuum, at 0 K, with the film strained to the substrate. Indices are on the axes of each space group's standard setting. Each crystal was relaxed beforehand in r²SCAN+rVV10 in VASP. The learned potential PET-MAD ranked its faces and endings, and with D3 chose the arrangement, and but for magnetic metals and some other magnets set the film's thinning and inner displacements and each slab's far face, which DFT holds as they are. r²SCAN+rVV10 in our DFT code (PAW, 480 eV, dipole correction) relaxed up to 6 Å on each side of the interface, and the same atoms of each slab alone, for up to three pairs of endings. The values are those of the pair with the highest work of separation less the cost of its two cuts, which is the potential's less what the bare slabs gain in DFT. Band edges are those of the unstrained bulk crystals in HSE06, plus any spin–orbit shift from r²SCAN in VASP, lined up by the atoms' potentials in each slab's middle, and followed to the interface along any field there.", "check_against_measurements": {"summary": "The barriers were compared with published measurements on 249 pairs, whatever face was measured and with a pair's two barriers related by its measured gap, and were 0.45 eV off for electrons and 0.53 for holes (root mean square), with the largest misses on wide gaps. Their differences between two substrates under one metal beat predicting none, though for electrons only narrowly without the gaps of over 5 eV, but those between two metals on one substrate didn't: they were 0.44 eV off against 0.38, though 70% of those measured at 0.2 eV or more had the right sign. The works were compared with those of 62 pairs, mostly from liquid drops on ceramics or glass and then raised by 28% (the median by which the solid metals' calculated surface energies exceed their liquids' measured surface tensions), and were 0.76 J/m² too high on average, most of all on nitrides, SiC and diamond, and their differences were worse than predicting none (1.04 against 0.54 J/m²). The dipole is unchecked. Where two metals' barriers were calculated to differ by 0.65 eV or more, the measured difference was typically a third of that, so a ranking of metals is the calculation's, and may not hold in real contacts. The 25 electron barriers that were calculated at 0.6 eV or less, with 1.5 eV or more for holes, were 0.5 eV too low on average. About a fifth of the library was added after this comparison: most of its magnets, ordered alloys and semimetals, every crystal of over 24 atoms, and those with Pr, Nd or a noble gas. Eleven electron barriers with those metals, seven of them Cr's, were then 0.77 eV off, or 0.43 without Cr on BN, which was 2.2 eV too low. Three more were stopped unfinished.", "properties": {"electron barrier": {"bar": "missed, with an error in a change of substrate of 0.63 eV, against a bar of 0.40 and 1.31 for predicting no change", "least_change_taken_as_resolved": "0.65 eV"}, "hole barrier": {"bar": "missed, with an error in a change of substrate of 0.80 eV, against a bar of 0.40 and 1.71 for predicting no change", "least_change_taken_as_resolved": "0.8 eV"}}, "failed": {"a barrier's change between two metals on one substrate": "an error of 0.44 eV, against a bar of 0.40 and 0.38 for predicting no change", "work of separation": "an error in a change of 1.04 J/m², against a bar of 0.45 and 0.54 for predicting no change"}}, "known_limit": "Against measurements of liquid metals on crystals with a gap, this method's works of separation did worse than predicting no change. They are those of ideal, clean faces, and can be many times the measured ones, above all on diamond, SiC and nitrides. Our DFT code often warns that a k-mesh, which is shifted off Γ, lacks the crystal's symmetry. For 107 bulk crystals with that warning, the HSE06 gaps were within 0.1 eV of VASP's. Its effect on the slabs is untested.", "warnings": ["Nothing tests how far the two crystals would react in time, or whether this interface could be grown. Other faces, endings or oxygen contents can give very different values."], "caution": "Some of these results are doubtful; see the notes after them.", "substrate": {"formula": "Ge", "space_group": "Fd-3m", "lattice_lengths_A": [5.658, 5.658, 5.658], "face": "(110)", "cells_in_the_ending": 1, "outer_planes_before_relaxing": "Ge₂, Ge₂ at 2.0 Å", "hse06_gap_eV": 0.67, "r2scan_rvv10_gap_without_spin_orbit_coupling_eV": 0.44, "spin_orbit_coupling_included": true, "bare_ionisation_energy_eV": 4.77, "bare_electron_affinity_eV": 4.1}, "film": {"formula": "Pd7Se2", "space_group": "P2_1/c", "lattice_lengths_A": [5.568, 5.364, 9.458], "face": "(001)", "cells_in_the_ending": 1, "outer_planes_before_relaxing": "Pd, Pd at 0.7 Å, PdSe at 1.3 Å, Pd at 2.0 Å", "on_the_relaxed_bare_face": "each element's outermost atom lies at a depth of 0.0 Å for Se and 0.2 Å for Pd", "note": "The lattice lengths are the unstrained crystal's, and the bare levels the strained film's.", "bare_work_function_eV": 4.96}, "fit": "3 cells of Pd₇Se₂(001) on 4 of Ge(110), with [100] along [001], in 90.5 Å² and 177 atoms; the film is strained by +1.6% and −0.5% in the plane and −0.6% along its normal", "values": {"electron_barrier_eV": 0.71, "hole_barrier_eV": -0.04, "work_of_separation_J_per_m2": 2.45, "shortest_distance_across_A": 2.38, "interface_dipole_eV": 0.15}, "standard_errors": {"electron_barrier_eV": 0.2, "hole_barrier_eV": 0.2, "interface_dipole_eV": 0.2}, "definitions": {"electron_barrier_eV": "The substrate's conduction edge less the Fermi level.", "hole_barrier_eV": "The Fermi level less the substrate's valence edge.", "work_of_separation_J_per_m2": "The energy to part the interface into two relaxed slabs, with the film still strained.", "shortest_distance_across_A": "The shortest distance between an atom of the substrate and one of the film.", "interface_dipole_eV": "How far joining raises the film's levels against the substrate's, from where a common vacuum level puts them.", "standard_errors": "Rough allowances for tied endings, a field in a slab, charge in r²SCAN's bands or a semimetal's gap on the k-mesh. They aren't statistical, and leave out the method's own error."}, "search": ["the learned potential PET-MAD, with D3's dispersion, relaxed 32 placings of 2 pairs of endings, and has a work of separation of 2.45 J/m² for this one", "Ge ends, before relaxing and in one cell of its face, in Ge₂, Ge₂ at 2.0 Å", "Pd₇Se₂ ends, before relaxing and in one cell of its face, in Pd, Pd at 0.7 Å, PdSe at 1.3 Å, Pd at 2.0 Å", "the far face of Ge, away from the interface, is capped with hydrogen, which the count of atoms includes"], "other_endings": ["in the same DFT with Pd₇Se₂ ending in Pd, PdSe at 0.6 Å, Pd at 1.3 Å, Pd at 2.1 Å, which ranks 0.46 J/m² behind: electron barrier 0.66 eV, hole barrier 0.01 eV, dipole +0.33 eV and work of separation 1.98 J/m², with a bare work function of 5.10 eV for Pd₇Se₂ and Pd–Ge nearest across (its joined cell's furthest atom, of Pd, moved 1.00 Å; less sure, for states deep in a bare slab's gap)"], "bonding": "shortest distance across 2.38 Å (Pd–Ge, the film's atom first); contacts within 1.17 times their covalent radii and 0.7 Å of both atoms' shortest: Pd–Ge 27.6 per nm² at 2.38–3.02 Å, Se–Ge 1.1 per nm² at 2.68 Å", "structure": {"cell_A": [[0.0, 5.658, 0.0], [-16.003, 0.0, 0.0], [0.0, 0.0, 50.4]], "symbols": "Ge Ge Ge Ge Ge Ge Ge Ge Ge Ge Ge Ge Ge Ge Ge Ge Ge Ge Ge Ge Ge Ge H H Ge Ge Ge Ge Ge Ge Ge Ge Ge Ge Ge Ge Ge Ge Ge Ge Ge Ge Ge Ge Ge Ge H H Ge Ge Ge Ge Ge Ge Ge Ge Ge Ge Ge Ge Ge Ge Ge Ge Ge Ge Ge Ge Ge Ge H H Ge Ge Ge Ge Ge Ge Ge Ge Ge Ge Ge Ge Ge Ge Ge Ge Ge Ge Ge Ge Ge Ge H H Pd Se Pd Pd Pd Pd Se Pd Pd Pd Se Pd Pd Pd Pd Se Pd Pd Pd Se Pd Pd Pd Pd Se Pd Pd Pd Se Pd Pd Pd Pd Se Pd Pd Pd Se Pd Pd Pd Pd Se Pd Pd Pd Se Pd Pd Pd Pd Se Pd Pd Pd Se Pd Pd Pd Pd Se Pd Pd Pd Se Pd Pd Pd Pd Se Pd Pd Pd Se Pd Pd Pd Pd Se Pd Pd", "substrate_atoms": 96, "positions_from_the_learned_potential_A": [[-10.0, 4.23, 8.39], [-12.0, 2.85, 8.39], [-12.0, 1.42, 10.36], [-10.0, 0.0, 10.36], [-10.0, 4.25, 12.36], [-12.0, 2.83, 12.36], [-12.0, 1.41, 14.36], [-10.0, 5.66, 14.36], [-10.0, 4.24, 16.36], [-12.0, 2.83, 16.36], [-12.0, 1.41, 18.36], [-10.0, 0.0, 18.36], [-10.0, 4.24, 20.37], [-12.0, 2.83, 20.37], [-12.0, 1.41, 22.37], [-10.0, 5.66, 22.37], [-10.02, 4.29, 24.44], [-11.98, 2.78, 24.41], [-11.96, 1.42, 26.5], [-9.95, 5.64, 26.56], [-10.19, 4.73, 28.95], [-12.03, 3.1, 28.35], [-10.0, 5.14, 7.14], [-11.99, 1.94, 7.15], [-6.0, 4.23, 8.39], [-8.0, 2.85, 8.39], [-8.0, 1.42, 10.36], [-6.0, 0.0, 10.36], [-6.0, 4.25, 12.36], [-8.0, 2.83, 12.36], [-8.0, 1.41, 14.36], [-6.0, 5.66, 14.36], [-6.0, 4.24, 16.36], [-8.0, 2.83, 16.36], [-8.0, 1.41, 18.36], [-6.0, 0.0, 18.36], [-6.0, 4.24, 20.37], [-8.0, 2.83, 20.37], [-8.0, 1.41, 22.37], [-6.0, 5.66, 22.37], [-6.02, 4.19, 24.29], [-8.06, 2.84, 24.37], [-7.99, 1.45, 26.38], [-6.01, 0.03, 26.15], [-6.05, 4.51, 28.24], [-7.52, 2.54, 28.55], [-6.0, 5.14, 7.14], [-7.99, 1.94, 7.15], [-2.0, 4.23, 8.39], [-4.0, 2.85, 8.39], [-4.0, 1.42, 10.36], [-2.0, 0.0, 10.36], [-2.0, 4.25, 12.36], [-4.0, 2.83, 12.36], [-4.0, 1.41, 14.36], [-2.0, 5.66, 14.36], [-2.0, 4.24, 16.36], [-4.0, 2.83, 16.36], [-4.0, 1.41, 18.36], [-2.0, 0.0, 18.36], [-2.0, 4.24, 20.37], [-4.0, 2.83, 20.37], [-4.0, 1.41, 22.37], [-2.0, 5.66, 22.37], [-2.03, 4.22, 24.33], [-4.01, 2.81, 24.39], [-4.05, 1.44, 26.44], [-2.04, 0.02, 26.26], [-1.82, 4.37, 28.32], [-4.46, 2.18, 28.84], [-2.0, 5.14, 7.14], [-3.99, 1.94, 7.15], [-14.0, 4.23, 8.39], [-16.0, 2.85, 8.39], [-16.0, 1.42, 10.36], [-14.0, 0.0, 10.36], [-14.0, 4.25, 12.36], [-16.0, 2.83, 12.36], [0.0, 1.41, 14.36], [-14.0, 5.66, 14.36], [-14.0, 4.24, 16.36], [0.0, 2.83, 16.36], [0.0, 1.41, 18.36], [-14.0, 0.0, 18.36], [-14.0, 4.24, 20.37], [0.0, 2.83, 20.37], [0.0, 1.41, 22.37], [-14.0, 5.66, 22.37], [-13.96, 4.24, 24.4], [-15.99, 2.87, 24.33], [-15.99, 1.39, 26.24], [-14.0, 5.64, 26.44], [-14.7, 4.68, 28.67], [-0.06, 2.36, 28.48], [-14.0, 5.14, 7.14], [-15.99, 1.94, 7.15], [-6.25, 4.27, 42.54], [-5.23, 2.13, 43.26], [-3.59, 3.43, 42.08], [-1.72, 1.35, 41.9], [-4.42, 0.57, 41.42], [-5.69, 3.28, 40.14], [-2.42, 5.0, 40.6], [-3.0, 2.32, 39.64], [-0.84, 0.56, 39.14], [-3.87, 4.8, 38.54], [-4.79, 2.34, 37.98], [-1.44, 3.8, 37.7], [-2.74, 1.23, 37.17], [-5.4, 0.49, 36.35], [-4.11, 3.57, 35.83], [-2.12, 5.04, 35.54], [-1.33, 2.6, 35.13], [-3.6, 1.01, 34.36], [-5.79, 5.08, 33.46], [-5.07, 2.61, 33.2], [-3.05, 3.95, 33.32], [-1.62, 1.59, 32.45], [-4.19, 1.09, 31.48], [-4.03, 4.53, 29.6], [-2.3, 5.14, 31.36], [-2.23, 2.45, 29.81], [-0.56, 0.29, 29.68], [-11.59, 4.27, 42.54], [-10.56, 2.13, 43.26], [-8.93, 3.43, 42.08], [-7.06, 1.35, 41.9], [-9.75, 0.57, 41.42], [-11.02, 3.28, 40.14], [-7.76, 5.0, 40.6], [-8.34, 2.32, 39.64], [-6.17, 0.56, 39.14], [-9.2, 4.8, 38.54], [-10.13, 2.34, 37.98], [-6.78, 3.8, 37.7], [-8.07, 1.23, 37.17], [-10.74, 0.49, 36.35], [-9.44, 3.57, 35.83], [-7.45, 5.04, 35.54], [-6.62, 2.64, 35.09], [-8.87, 1.07, 34.4], [-11.09, 5.04, 33.76], [-10.36, 2.51, 33.01], [-8.43, 3.96, 33.32], [-7.12, 1.67, 32.26], [-9.52, 0.42, 31.69], [-11.51, 3.94, 31.15], [-7.34, 4.93, 31.33], [-8.98, 3.08, 30.35], [-6.25, 0.8, 29.73], [-0.92, 4.27, 42.54], [-15.9, 2.13, 43.26], [-14.26, 3.43, 42.08], [-12.39, 1.35, 41.9], [-15.09, 0.57, 41.42], [-0.35, 3.28, 40.14], [-13.09, 5.0, 40.6], [-13.67, 2.32, 39.64], [-11.51, 0.56, 39.14], [-14.54, 4.8, 38.54], [-15.46, 2.34, 37.98], [-12.11, 3.8, 37.7], [-13.4, 1.23, 37.17], [-0.07, 0.49, 36.35], [-14.77, 3.57, 35.83], [-12.78, 5.04, 35.54], [-11.94, 2.62, 34.97], [-14.17, 1.0, 34.45], [-0.4, 5.04, 33.76], [-15.58, 2.66, 33.37], [-13.67, 4.11, 32.94], [-12.4, 1.46, 32.36], [-15.01, 0.82, 31.78], [-0.08, 3.74, 31.2], [-13.13, 0.04, 30.43], [-13.93, 2.62, 29.8], [-11.1, 1.32, 29.74]], "relaxed_positions_A": [[-10.0, 4.23, 8.39], [-12.0, 2.85, 8.39], [-12.0, 1.42, 10.36], [-10.0, 0.0, 10.36], [-10.0, 4.25, 12.36], [-12.0, 2.83, 12.36], [-12.0, 1.41, 14.36], [-10.0, 5.66, 14.36], [-10.0, 4.24, 16.36], [-12.0, 2.83, 16.36], [-12.0, 1.41, 18.36], [-10.0, 0.0, 18.36], [-10.0, 4.24, 20.37], [-12.0, 2.83, 20.37], [-12.0, 1.41, 22.37], [-10.0, 5.66, 22.37], [-10.03, 4.29, 24.45], [-11.98, 2.78, 24.41], [-11.97, 1.44, 26.52], [-9.96, 5.63, 26.59], [-10.1, 4.77, 29.06], [-12.0, 3.18, 28.32], [-10.0, 5.14, 7.14], [-11.99, 1.94, 7.15], [-6.0, 4.23, 8.39], [-8.0, 2.85, 8.39], [-8.0, 1.42, 10.36], [-6.0, 0.0, 10.36], [-6.0, 4.25, 12.36], [-8.0, 2.83, 12.36], [-8.0, 1.41, 14.36], [-6.0, 5.66, 14.36], [-6.0, 4.24, 16.36], [-8.0, 2.83, 16.36], [-8.0, 1.41, 18.36], [-6.0, 0.0, 18.36], [-6.0, 4.24, 20.37], [-8.0, 2.83, 20.37], [-8.0, 1.41, 22.37], [-6.0, 5.66, 22.37], [-6.02, 4.19, 24.29], [-8.06, 2.85, 24.35], [-8.0, 1.45, 26.34], [-6.02, 0.04, 26.16], [-6.08, 4.52, 28.25], [-7.51, 2.53, 28.5], [-6.0, 5.14, 7.14], [-7.99, 1.94, 7.15], [-2.0, 4.23, 8.39], [-4.0, 2.85, 8.39], [-4.0, 1.42, 10.36], [-2.0, 0.0, 10.36], [-2.0, 4.25, 12.36], [-4.0, 2.83, 12.36], [-4.0, 1.41, 14.36], [-2.0, 5.66, 14.36], [-2.0, 4.24, 16.36], [-4.0, 2.83, 16.36], [-4.0, 1.41, 18.36], [-2.0, 0.0, 18.36], [-2.0, 4.24, 20.37], [-4.0, 2.83, 20.37], [-4.0, 1.41, 22.37], [-2.0, 5.66, 22.37], [-2.02, 4.23, 24.33], [-4.0, 2.81, 24.39], [-4.05, 1.45, 26.45], [-2.04, 0.03, 26.27], [-1.77, 4.41, 28.36], [-4.44, 2.21, 28.83], [-2.0, 5.14, 7.14], [-3.99, 1.94, 7.15], [-14.0, 4.23, 8.39], [-16.0, 2.85, 8.39], [-16.0, 1.42, 10.36], [-14.0, 0.0, 10.36], [-14.0, 4.25, 12.36], [-16.0, 2.83, 12.36], [0.0, 1.41, 14.36], [-14.0, 5.66, 14.36], [-14.0, 4.24, 16.36], [0.0, 2.83, 16.36], [0.0, 1.41, 18.36], [-14.0, 0.0, 18.36], [-14.0, 4.24, 20.37], [0.0, 2.83, 20.37], [0.0, 1.41, 22.37], [-14.0, 5.66, 22.37], [-13.95, 4.24, 24.4], [-15.99, 2.87, 24.33], [-15.99, 1.39, 26.25], [-13.99, 5.64, 26.43], [-14.75, 4.65, 28.62], [-0.04, 2.37, 28.5], [-14.0, 5.14, 7.14], [-15.99, 1.94, 7.15], [-6.23, 4.27, 42.52], [-5.21, 2.13, 43.24], [-3.57, 3.43, 42.06], [-1.7, 1.35, 41.89], [-4.4, 0.57, 41.4], [-5.67, 3.28, 40.12], [-2.4, 5.0, 40.59], [-2.98, 2.32, 39.62], [-0.82, 0.56, 39.13], [-3.85, 4.8, 38.53], [-4.77, 2.34, 37.96], [-1.42, 3.8, 37.68], [-2.72, 1.23, 37.15], [-5.38, 0.49, 36.34], [-4.09, 3.57, 35.82], [-2.1, 5.04, 35.53], [-1.32, 2.6, 35.14], [-3.59, 1.04, 34.35], [-5.8, 5.11, 33.43], [-5.08, 2.6, 33.19], [-3.09, 4.0, 33.28], [-1.6, 1.63, 32.46], [-4.16, 1.11, 31.46], [-4.04, 4.57, 29.58], [-2.28, 5.15, 31.33], [-2.23, 2.46, 29.8], [-0.49, 0.33, 29.74], [-11.57, 4.27, 42.52], [-10.54, 2.13, 43.24], [-8.91, 3.43, 42.06], [-7.04, 1.35, 41.89], [-9.73, 0.57, 41.4], [-11.0, 3.28, 40.12], [-7.74, 5.0, 40.59], [-8.32, 2.32, 39.62], [-6.15, 0.56, 39.13], [-9.18, 4.8, 38.53], [-10.11, 2.34, 37.96], [-6.76, 3.8, 37.68], [-8.05, 1.23, 37.15], [-10.72, 0.49, 36.34], [-9.42, 3.57, 35.82], [-7.43, 5.04, 35.53], [-6.62, 2.62, 35.08], [-8.88, 1.01, 34.34], [-11.12, 5.02, 33.7], [-10.39, 2.55, 33.17], [-8.42, 3.93, 33.25], [-7.15, 1.64, 32.26], [-9.52, 0.33, 31.57], [-11.45, 3.89, 31.11], [-7.31, 4.94, 31.32], [-8.94, 2.96, 30.35], [-6.23, 0.83, 29.74], [-0.9, 4.27, 42.52], [-15.88, 2.13, 43.24], [-14.24, 3.43, 42.06], [-12.37, 1.35, 41.89], [-15.07, 0.57, 41.4], [-0.33, 3.28, 40.12], [-13.07, 5.0, 40.59], [-13.65, 2.32, 39.62], [-11.49, 0.56, 39.13], [-14.51, 4.8, 38.53], [-15.44, 2.34, 37.96], [-12.09, 3.8, 37.68], [-13.38, 1.23, 37.15], [-0.05, 0.49, 36.34], [-14.75, 3.57, 35.82], [-12.76, 5.04, 35.53], [-12.01, 2.64, 35.03], [-14.17, 0.94, 34.41], [-0.45, 5.05, 33.69], [-15.56, 2.7, 33.43], [-13.68, 4.12, 32.8], [-12.33, 1.46, 32.33], [-14.97, 0.9, 31.79], [-0.07, 3.71, 31.17], [-13.13, 0.01, 30.48], [-13.87, 2.64, 29.8], [-11.17, 1.34, 29.7]], "largest_force_eV_per_A": 0.048}, "notes_on_the_results": {"warnings": ["Alone, the slab of Ge has states deep in its gap, as a face that isn't fully reconstructed does. Its bare levels, the dipole and the work may therefore be far from a real surface's, and so may the line-up where the crystals hardly bond.", "The Fermi level has reached r²SCAN's own valence band, whose carriers hold it back, so the barriers are less sure. The edges are read just behind the relaxed atoms.", "A negative barrier's size isn't reliable, since the edges were corrected after the charge had settled, and the k-mesh misses the band's extremum. It means that there is little or no barrier, and that the other is about the gap.", "The joined cell has rearranged, moving an atom of Pd in Pd₇Se₂ by 2.3 Å, and another search could end elsewhere."]}, "run_times": ["structure search with the learned potential PET-MAD and D3 (177 atoms): 481 s on 16 vCPUs (AMD EPYC).", "r²SCAN+rVV10 potentials and edges of a bulk crystal in our DFT code (2 atoms): 3 s on 16 vCPUs (AMD EPYC).", "HSE06 band edges of a bulk crystal in our DFT code (2 atoms): 4 s on 16 vCPUs (AMD EPYC).", "r²SCAN+rVV10 relaxation of a slab in our DFT code, 5 runs (81 to 177 atoms): 183 to 1,413 s each on 16 vCPUs (AMD EPYC, Intel Xeon).", "r²SCAN+rVV10 single point of a slab in our DFT code, 2 runs (177 atoms): 384 to 399 s each on 60 vCPUs (Intel Xeon).", "r²SCAN+rVV10 single point of a slab in our DFT code, 3 runs (81 to 96 atoms): 91 to 136 s each on 16 vCPUs (AMD EPYC)."]}